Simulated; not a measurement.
{"subject": "Diffusion of Sb in place of Si, with one Si vacancy, along the Σ5 (310)[001] symmetric tilt boundary of NiSi2 (fluorite)", "series": ["Vacancies, alone or with a guest, diffusing along the Σ5 (310)[001] symmetric tilt boundary of NiSi2 (fluorite), in which the moving element changes", "Diffusion of Sb in place of Si, with one Si vacancy, along grain boundaries of NiSi2 (fluorite), in which the boundary changes"], "method": "Plane-wave PAW r²SCAN, at a cutoff of 480 eV, with no spin–orbit coupling, zero-point energy, tunnelling or entropy. The periodic cell has 168 sites and one defect, 10.1 Å from its images. Its size is fixed, as are the atoms at its second boundary, 12.3 Å away. The perfect crystal's cell has 96 sites, and meshes that are about as dense. A learned potential proposed the defect's forms and the hops between them, some of several atoms at once, within about 4.5 Å of the boundary. An optimiser of ours then relaxed on r²SCAN's forces the forms that might be lowest, and the forms and saddles of the lowest routes, aiming at 0.03 eV/Å, on 4 k-points and with a Gaussian smearing of 0.25 eV. Those runs had no spin. It passed by those of the host's hops that the potential, corrected by the case's DFT results, put about 0.3 eV or more under their route's top. For some lesser hop it found only a path that stays under the route's top, and no saddle. Hops in which atoms pass from site to site in a ring round the cell, or that take an antisite about half its width from the rest of the defect, were left out. Each relaxed hop was traced from end to end, in steps that move no atom by more than about 1 Å, so a short one may have no points but its ends and its top. No frequencies were calculated. Each energy is a single point on 28 k-points, with a search for lower electronic states, extrapolated from a smearing of 0.15 eV. There the program solves a few k-points and interpolates to the rest, and the search's trials take a coarser mesh. The other methods are such single points on r²SCAN's deciding structures, on 28 k-points, scaled to their own volume of NiSi2: PBEsol (360 eV, lengths × 1.0007) and RPBE (360 eV, lengths × 1.0174). Lengths, charges and moments are r²SCAN's. A route is a chain of hops that carries Sb on without end, at least partly along the named direction, and its migration barrier is its highest point over that defect's lowest form. A guest and its vacancy or extra atom travel together, within about half the cell's width, so routes on which they part are left out. Of the host's atoms only Si was sent from site to site, so forms and routes with antisites weren't sought, though any that turned up count. They could raise or lower the barrier. Each migration barrier counts from the lowest state in its own cell, so where the boundary binds the mover it can have a higher one than the crystal and still carry more.", "known_errors": "In random cases without a gap, a second search, twice as hard and on another potential, changed the easiest direction's value by 0.03 eV on average (2% of the mean value), and by over 0.1 eV in 4 of 32, and the other direction's by 0.02 eV on average (1% of the mean value), and by over 0.1 eV in 3 of 32. In tests, mostly of metals' grain boundaries, a new search in a cell of about twice the area changed the easiest direction's value by 0.15 eV on average (8% of the mean value), and by over 0.1 eV in 7 of 12, and the other direction's by 0.13 eV on average (6% of the mean value), and by over 0.1 eV in 3 of 11. One ordered boundary or interface at 0 K isn't a real one, which is more disordered and has many routes. ", "lab_check": "Too few measurements could be compared to pass or fail our migration barriers in conducting compounds. The mean error of r²SCAN was 1.56 eV for 3 loosely measured activation energies of guests in films of TiN (205% of their size, with all of ours too high). Such measurements disagree widely, and a film may have open gaps between its grains.", "clean_boundary": {"method": "r²SCAN", "crystal": "fluorite", "sigma": 5, "disorientation_deg": 36.87, "energy_J_m2": 0.841, "excess_volume_A": 0.36, "roomiest_hole_radius_A": 2.58, "roomiest_hole_radius_in_the_bulk_A": 2.33, "repeat_in_coincidence_cells": 1, "found_by": "A search of 4,698 trials on interatomic potentials, ranked by the learned PET-MAD, varied the grains' slide, the boundary's number of atoms and its repeat, at the crystal's composition. r²SCAN relaxed the lowest candidates, and this is the lowest of those that ended soundly, or the simplest that ties with it."}, "doubts": ["At the boundary a lone Si vacancy's lowest form has antisites in r²SCAN. Those weren't sought systematically beside the guest, so the pair may be only metastable, and its values don't compare with that vacancy's."], "in_the_perfect_crystal": [{"defect": "Sb in place of Si, with one Si vacancy", "searched": {"PET-MAD": {"starts": 101, "forms": 7, "paths": 9}, "r²SCAN": {"forms": 2, "paths": 2}}, "forms": [{"form": "A", "Sb": {"neighbours_A": {"Ni": [2.42, 2.42, 2.53, 2.53], "Si": [2.8, 2.8, 2.8, 2.8, 3.0]}, "next_atom_beyond_those_A": 3.59, "Voronoi_volume_A3": 17.7, "from_the_nearest_Si_site_A": 0.26, "Bader_charge_e": 0.34}, "emptiest_Si_site_before_it_was_emptied": {"neighbours_A": {"Ni": [2.33, 2.33, 2.33, 2.33], "Si": [2.69, 2.69, 2.69, 2.69, 2.69, 2.69]}, "next_atom_beyond_those_A": 3.81, "Voronoi_volume_A3": 14.0}, "nearest_atom_to_that_site_now_A": 2.41, "Sb_to_that_A": 2.43, "over_the_lowest_form_eV": {"r²SCAN": 0.0}}, {"form": "B", "Sb": {"neighbours_A": {"Ni": [2.42, 2.46, 2.46, 2.47], "Si": [2.79, 2.79, 2.79, 2.8, 2.8, 2.8]}, "next_atom_beyond_those_A": 3.82, "Voronoi_volume_A3": 15.9, "from_the_nearest_Si_site_A": 0.02, "Bader_charge_e": 0.3}, "emptiest_Si_site_before_it_was_emptied": {"neighbours_A": {"Ni": [2.33, 2.33, 2.33, 2.33], "Si": [2.69, 2.69, 2.69, 2.69, 2.69, 2.69]}, "next_atom_beyond_those_A": 3.81, "Voronoi_volume_A3": 14.0}, "nearest_atom_to_that_site_now_A": 2.41, "Sb_to_that_A": 3.79, "over_the_lowest_form_eV": {"r²SCAN": 0.73}}], "main_hops": [{"hop": 1, "between_forms": ["A", "A"], "atoms_that_move_A": [["Sb", 2.17]], "Sb_at_the_top": {"neighbours_A": {"Ni": [2.33, 2.33]}, "next_atom_beyond_those_A": 2.9, "Voronoi_volume_A3": 18.9, "Bader_charge_e": 0.47}, "top_over_its_two_ends_eV": {"r²SCAN": [1.2, 1.2]}, "top_over_the_lowest_form_eV": {"r²SCAN": 1.2}}, {"hop": 2, "between_forms": ["A", "B"], "atoms_that_move_A": [["Si", 2.52]], "Si_at_the_top": {"neighbours_A": {"Ni": [2.15, 2.17]}, "next_atom_beyond_those_A": 2.7, "Voronoi_volume_A3": 17.3, "Bader_charge_e": 0.57}, "top_over_its_two_ends_eV": {"r²SCAN": [1.58, 0.85]}, "top_over_the_lowest_form_eV": {"r²SCAN": 1.58}}], "lowest_route_in_any_direction": {"hops_in_a_repeat": 6, "repeat_A": 3.8, "highest_hop": 2, "migration_barrier_eV": {"r²SCAN": 1.58, "PBEsol": 1.43, "RPBE": 1.36}}}], "at_the_boundary": [{"defect": "Sb in place of Si, with one Si vacancy", "searched": {"PET-MAD": {"starts": 652, "forms": 446, "paths": 771}, "r²SCAN": {"forms": 72, "paths": 54, "further_tops_looked_at": 27}}, "forms": [{"form": "A", "Sb": {"height_A": 1.02, "neighbours_A": {"Ni": [2.42, 2.48, 2.55, 2.6], "Si": [2.78, 2.89]}, "next_atom_beyond_those_A": 3.11, "Voronoi_volume_A3": 20.6, "from_the_nearest_Si_site_A": 0.35, "Bader_charge_e": 0.3}, "emptiest_Si_site_before_it_was_emptied": {"height_A": 1.16, "neighbours_A": {"Ni": [2.29, 2.35, 2.35], "Si": [2.47, 2.52, 2.66, 2.71]}, "next_atom_beyond_those_A": 2.92, "Voronoi_volume_A3": 16.0}, "nearest_atom_to_that_site_now_A": 2.18, "Sb_to_that_A": 2.18, "over_the_lowest_form_eV": {"r²SCAN": 0.0}}, {"form": "B", "Sb": {"height_A": 0.31, "neighbours_A": {"Ni": [2.54, 2.58, 2.58, 2.74], "Si": [2.58, 2.82]}, "next_atom_beyond_those_A": 3.1, "Voronoi_volume_A3": 18.9, "from_the_nearest_Si_site_A": 0.51, "Bader_charge_e": 0.28}, "emptiest_Si_site_before_it_was_emptied": {"height_A": 2.14, "neighbours_A": {"Ni": [2.26, 2.27, 2.28], "Si": [2.37, 2.61, 2.66, 2.66, 2.72, 2.73]}, "next_atom_beyond_those_A": 3.46, "Voronoi_volume_A3": 14.0}, "nearest_atom_to_that_site_now_A": 1.87, "Sb_to_that_A": 1.87, "over_the_lowest_form_eV": {"r²SCAN": 0.03}}, {"form": "C", "Sb": {"height_A": 2.47, "neighbours_A": {"Ni": [2.53, 2.55, 2.6, 2.7], "Si": [2.85, 2.87, 3.03, 3.15]}, "next_atom_beyond_those_A": 3.26, "Voronoi_volume_A3": 21.2, "from_the_nearest_Si_site_A": 0.35, "Bader_charge_e": 0.33}, "emptiest_Si_site_before_it_was_emptied": {"height_A": 2.63, "neighbours_A": {"Ni": [2.38, 2.39, 2.42, 2.43], "Si": [2.63, 2.71, 2.72, 2.76, 2.83]}, "next_atom_beyond_those_A": 3.25, "Voronoi_volume_A3": 15.8}, "nearest_atom_to_that_site_now_A": 2.32, "Sb_to_that_A": 2.32, "over_the_lowest_form_eV": {"r²SCAN": 0.03}}, {"form": "D", "Sb": {"height_A": 1.68, "neighbours_A": {"Ni": [2.46, 2.52, 2.53], "Si": [2.54, 2.8, 2.86, 2.93, 3.07, 3.2]}, "next_atom_beyond_those_A": 3.7, "Voronoi_volume_A3": 19.4, "from_the_nearest_Si_site_A": 0.32, "Bader_charge_e": 0.19}, "emptiest_Si_site_before_it_was_emptied": {"height_A": 1.82, "neighbours_A": {"Ni": [2.25, 2.34, 2.35], "Si": [2.48, 2.61, 2.64, 2.67, 2.74, 2.78]}, "next_atom_beyond_those_A": 3.3, "Voronoi_volume_A3": 14.9}, "nearest_atom_to_that_site_now_A": 2.37, "Sb_to_that_A": 2.51, "over_the_lowest_form_eV": {"r²SCAN": 0.77}}, {"form": "E", "Sb": {"height_A": 0.8, "neighbours_A": {"Ni": [2.53, 2.56], "Si": [2.71, 2.74, 2.78, 2.97]}, "next_atom_beyond_those_A": 3.21, "Voronoi_volume_A3": 20.1, "from_the_nearest_Si_site_A": 1.43, "Bader_charge_e": 0.28}, "emptiest_Si_site_before_it_was_emptied": {"height_A": 1.16, "neighbours_A": {"Ni": [2.29, 2.35, 2.35], "Si": [2.47, 2.52, 2.66, 2.71]}, "next_atom_beyond_those_A": 2.92, "Voronoi_volume_A3": 16.0}, "nearest_atom_to_that_site_now_A": 1.66, "Sb_to_that_A": 1.66, "over_the_lowest_form_eV": {"r²SCAN": 0.9}}, {"form": "F", "Sb": {"height_A": 1.69, "neighbours_A": {"Ni": [2.43, 2.44, 2.59], "Si": [2.53, 2.84, 2.86, 2.88, 2.96]}, "next_atom_beyond_those_A": 3.23, "Voronoi_volume_A3": 19.2, "from_the_nearest_Si_site_A": 0.33}, "emptiest_Si_site_before_it_was_emptied": {"height_A": 1.84, "neighbours_A": {"Ni": [2.33, 2.33, 2.34], "Si": [2.38, 2.61, 2.62, 2.69, 2.78]}, "next_atom_beyond_those_A": 3.02, "Voronoi_volume_A3": 15.1}, "nearest_atom_to_that_site_now_A": 2.39, "Sb_to_that_A": 2.49, "over_the_lowest_form_eV": {"r²SCAN": 0.91}}, {"form": "G", "Sb": {"height_A": 0.02, "neighbours_A": {"Ni": [2.46, 2.56, 2.56, 2.64, 3.03], "Si": [2.61, 2.62, 2.82, 2.89]}, "next_atom_beyond_those_A": 3.37, "Voronoi_volume_A3": 16.8, "from_the_nearest_Si_site_A": 0.23, "Bader_charge_e": 0.2}, "emptiest_Si_site_before_it_was_emptied": {"height_A": 2.63, "neighbours_A": {"Ni": [2.38, 2.39, 2.42, 2.43], "Si": [2.63, 2.71, 2.72, 2.76, 2.83]}, "next_atom_beyond_those_A": 3.25, "Voronoi_volume_A3": 15.8}, "nearest_atom_to_that_site_now_A": 2.21, "Sb_to_that_A": 4.04, "over_the_lowest_form_eV": {"r²SCAN": 1.28}}, {"form": "H", "Sb": {"height_A": 0.09, "neighbours_A": {"Ni": [2.43, 2.56, 2.59, 2.73, 2.94], "Si": [2.52, 2.65, 2.8, 2.93]}, "next_atom_beyond_those_A": 3.41, "Voronoi_volume_A3": 16.7, "from_the_nearest_Si_site_A": 0.14, "Bader_charge_e": 0.16}, "emptiest_Si_site_before_it_was_emptied": {"height_A": 0.09, "neighbours_A": {"Ni": [2.19], "Si": [2.37, 2.38, 2.41, 2.48]}, "next_atom_beyond_those_A": 3.05, "Voronoi_volume_A3": 16.1}, "nearest_atom_to_that_site_now_A": 2.13, "Sb_to_that_A": 4.37, "over_the_lowest_form_eV": {"r²SCAN": 1.29}}, {"form": "I", "Sb": {"height_A": 1.56, "neighbours_A": {"Ni": [2.48, 2.52, 2.58], "Si": [2.6, 2.75, 2.8, 2.93, 2.97]}, "next_atom_beyond_those_A": 3.16, "Voronoi_volume_A3": 18.1, "from_the_nearest_Si_site_A": 0.38, "Bader_charge_e": 0.23}, "emptiest_Si_site_before_it_was_emptied": {"height_A": 0.88, "neighbours_A": {"Ni": [2.35, 2.38, 2.38, 2.45], "Si": [2.37, 2.52, 2.75, 2.89, 3.02]}, "next_atom_beyond_those_A": 3.46, "Voronoi_volume_A3": 14.8}, "nearest_atom_to_that_site_now_A": 1.71, "Sb_to_that_A": 2.74, "host_atoms_well_off_their_sites": 2, "over_the_lowest_form_eV": {"r²SCAN": 1.38}}, {"form": "J", "Sb": {"height_A": 1.37, "neighbours_A": {"Ni": [2.5, 2.59, 2.71], "Si": [2.79, 2.88, 2.99, 3.07, 3.09, 3.15]}, "next_atom_beyond_those_A": 3.41, "Voronoi_volume_A3": 21.8, "from_the_nearest_Si_site_A": 0.65, "Bader_charge_e": 0.33}, "emptiest_Si_site_before_it_was_emptied": {"height_A": 0.88, "neighbours_A": {"Ni": [2.35, 2.38, 2.38, 2.45], "Si": [2.37, 2.52, 2.75, 2.89, 3.02]}, "next_atom_beyond_those_A": 3.46, "Voronoi_volume_A3": 14.8}, "nearest_atom_to_that_site_now_A": 2.39, "Sb_to_that_A": 2.52, "host_atoms_well_off_their_sites": 2, "over_the_lowest_form_eV": {"r²SCAN": 1.55}}, {"form": "K", "Sb": {"height_A": 1.03, "neighbours_A": {"Ni": [2.45, 2.52, 2.55], "Si": [2.69, 2.78, 2.79, 2.83, 2.88, 2.98, 3.22]}, "next_atom_beyond_those_A": 3.57, "Voronoi_volume_A3": 18.3, "from_the_nearest_Si_site_A": 0.24, "Bader_charge_e": 0.24}, "emptiest_Si_site_before_it_was_emptied": {"height_A": 2.03, "neighbours_A": {"Ni": [2.25, 2.28, 2.31, 2.36], "Si": [2.53, 2.66, 2.67, 2.72, 2.73]}, "next_atom_beyond_those_A": 3.46, "Voronoi_volume_A3": 13.8}, "nearest_atom_to_that_site_now_A": 2.32, "Sb_to_that_A": 3.76, "over_the_lowest_form_eV": {"r²SCAN": 1.81}}], "main_hops": [{"hop": 1, "between_forms": ["F", "D"], "atoms_that_move_A": [["Sb", 2.2]], "Sb_at_the_top": {"height_A": 1.37, "neighbours_A": {"Ni": [2.4, 2.57], "Si": [2.51]}, "next_atom_beyond_those_A": 2.87, "Voronoi_volume_A3": 20.0, "Bader_charge_e": 0.27}, "top_over_its_two_ends_eV": {"r²SCAN": [0.69, 0.83]}, "top_over_the_lowest_form_eV": {"r²SCAN": 1.6}}, {"hop": 2, "between_forms": ["I", "J"], "atoms_that_move_A": [["Si", 2.0]], "Si_at_the_top": {"height_A": 0.23, "neighbours_A": {"Ni": [2.19], "Si": [2.3]}, "next_atom_beyond_those_A": 2.56, "Voronoi_volume_A3": 19.0, "Bader_charge_e": 0.28}, "top_over_its_two_ends_eV": {"r²SCAN": [0.37, 0.19]}, "top_over_the_lowest_form_eV": {"r²SCAN": 1.74}}, {"hop": 3, "between_forms": ["one that isn't listed", "one that isn't listed"], "atoms_that_move_A": [["Si", 2.74]], "Si_at_the_top": {"height_A": 0.1, "neighbours_A": {"Ni": [2.16], "Si": [2.29]}, "next_atom_beyond_those_A": 2.54, "Voronoi_volume_A3": 17.2, "Bader_charge_e": 0.21}, "top_over_the_lowest_form_eV": {"r²SCAN": 1.86}}, {"hop": 4, "between_forms": ["K", "E"], "atoms_that_move_A": [["Si", 2.39], ["Sb", 1.44]], "Sb_at_the_top": {"height_A": 1.06, "neighbours_A": {"Ni": [2.45, 2.56, 2.58], "Si": [2.73, 2.76, 2.78, 2.88, 2.89, 2.95, 3.24]}, "next_atom_beyond_those_A": 3.73, "Voronoi_volume_A3": 18.4, "Bader_charge_e": 0.24}, "top_over_its_two_ends_eV": {"r²SCAN": [0.06, 0.97]}, "top_over_the_lowest_form_eV": {"r²SCAN": 1.87}}, {"hop": 5, "between_forms": ["G", "H"], "atoms_that_move_A": [["Si", 3.11]], "Si_at_the_top": {"height_A": 1.56, "neighbours_A": {"Ni": [2.14, 2.16]}, "next_atom_beyond_those_A": 2.58, "Voronoi_volume_A3": 18.2, "Bader_charge_e": 0.55}, "top_over_its_two_ends_eV": {"r²SCAN": [0.67, 0.66]}, "top_over_the_lowest_form_eV": {"r²SCAN": 1.96}}], "lowest_route_along_[001]": {"hops_in_a_repeat": 22, "repeat_A": {"[001]": 5.39, "[1-30]": 0.0}, "highest_hop": 2, "migration_barrier_eV": {"r²SCAN": 1.74, "PBEsol": 1.63, "RPBE": 1.49}}, "lowest_route_along_[1-30]": {"hops_in_a_repeat": 30, "repeat_A": {"[001]": 5.39, "[1-30]": 8.52}, "highest_hop": 5, "migration_barrier_eV": {"r²SCAN": 1.96, "PBEsol": 1.74, "RPBE": 1.75}}}], "result": {"in the perfect crystal": {"migration_barrier_eV": {"r²SCAN": 1.58, "PBEsol": 1.43, "RPBE": 1.36}}, "along [001]": {"migration_barrier_eV": {"r²SCAN": 1.74, "PBEsol": 1.63, "RPBE": 1.49}}, "along [1-30]": {"migration_barrier_eV": {"r²SCAN": 1.96, "PBEsol": 1.74, "RPBE": 1.75}}, "easiest_direction_less_the_perfect_crystal_eV": {"r²SCAN": 0.16, "PBEsol": 0.2, "RPBE": 0.13}, "with_the_segregation_energy_counted": {"about": "That difference plus the segregation energy is the change in the activation energy of the flux that this defect carries, while it's dilute and in equilibrium with the perfect crystal. A strongly bound one soon fills its sites, and then gains less. Another defect may carry more."}, "log10_rates": {"about": "The common logarithm of (kT/h) exp(−E/kT), per second, with that migration barrier as E. The prefactor is assumed, and entropies and correlation are left out, so it may be off by a few powers of ten. It's for a defect that is already there.", "at_100_C": {"easiest direction": {"r²SCAN": -10.6, "PBEsol": -9.1, "RPBE": -7.2, "spread": 3.4}, "perfect crystal": {"r²SCAN": -8.4, "PBEsol": -6.4, "RPBE": -5.5, "spread": 2.9}}, "at_400_C": {"easiest direction": {"r²SCAN": 0.1, "PBEsol": 0.9, "RPBE": 2.0, "spread": 1.9}, "perfect crystal": {"r²SCAN": 1.3, "PBEsol": 2.4, "RPBE": 3.0, "spread": 1.7}}}}, "structures": {"of": "Sb in place of Si, with one Si vacancy, at the boundary, relaxed in r²SCAN", "cell_A": [[5.3861, 8.5162, 0.0], [-5.3861, 8.5162, 0.0], [0.0, 0.0, 24.5604]], "boundary_at_z_A": 12.28, "symbols": "Ni Ni Ni Ni Ni Ni Ni Ni Ni Ni Si Si Si Si Si Si Si Si Si Si Si Si Si Si Si Si Ni Ni Ni Ni Ni Ni Ni Ni Ni Ni Ni Ni Ni Ni Ni Ni Ni Ni Ni Ni Ni Ni Ni Ni Ni Ni Ni Ni Ni Ni Ni Ni Ni Ni Ni Ni Ni Ni Ni Ni Ni Ni Ni Ni Ni Ni Si Si Si Si Si Si Si Si Si Si Si Si Si Si Si Si Si Si Si Si Si Si Si Si Si Si Si Si Si Si Si Si Si Si Si Si Si Si Si Si Si Si Si Si Si Si Si Si Si Si Si Si Si Si Si Si Si Si Si Si Si Si Si Si Si Si Si Si Si Si Si Si Si Si Si Si Si Si Si Si Si Si Si Si Si Si Si Si Si Si Si Si Si Si Sb", "lowest_form_A": [[2.83, 5.17, 0.98], [0.07, 2.16, 1.95], [5.24, 6.17, 22.59], [2.83, 0.36, 23.68], [1.24, 7.05, 24.38], [2.83, 13.69, 0.98], [0.07, 10.68, 1.95], [5.24, 14.68, 22.59], [2.83, 8.87, 23.68], [1.24, 15.56, 24.38], [1.49, 0.48, 1.1], [3.96, 0.62, 1.16], [1.39, 1.93, 22.72], [4.0, 2.03, 22.74], [3.91, 4.52, 23.6], [1.41, 4.79, 23.68], [4.14, 7.03, 24.36], [0.13, 2.95, 24.47], [1.49, 9.0, 1.1], [3.96, 9.14, 1.16], [1.39, 10.44, 22.72], [4.0, 10.54, 22.74], [3.91, 13.04, 23.6], [1.41, 13.3, 23.68], [4.14, 15.54, 24.36], [0.13, 11.46, 24.47], [2.79, 8.32, 3.02], [0.1, 5.72, 3.64], [2.78, 3.21, 4.5], [0.12, 0.63, 5.42], [2.78, 6.57, 6.27], [0.1, 4.03, 6.99], [2.83, 1.44, 7.93], [0.04, 7.39, 8.75], [2.79, 4.83, 9.56], [0.18, 2.37, 10.3], [2.66, 8.27, 11.11], [4.31, 1.39, 12.16], [2.57, 3.29, 13.26], [5.35, 6.26, 14.26], [2.59, 0.19, 15.31], [5.29, 2.77, 15.95], [2.62, 5.3, 16.79], [5.3, 7.88, 17.75], [2.63, 1.95, 18.56], [5.29, 4.48, 19.3], [2.58, 7.08, 20.2], [5.35, 1.12, 21.06], [2.61, 3.7, 21.84], [2.78, 16.83, 3.02], [0.09, 14.24, 3.64], [2.78, 11.74, 4.47], [0.11, 9.14, 5.42], [2.78, 15.07, 6.24], [0.1, 12.55, 6.99], [2.82, 9.99, 7.85], [0.11, 15.92, 8.73], [2.8, 13.34, 9.56], [0.16, 10.89, 10.3], [2.6, 16.68, 11.42], [4.15, 10.1, 12.11], [2.6, 11.9, 13.27], [5.2, 14.73, 14.34], [2.59, 8.76, 15.38], [5.32, 11.28, 15.98], [2.57, 13.79, 16.82], [5.26, 16.4, 17.74], [2.62, 10.47, 18.56], [5.3, 13.01, 19.28], [2.58, 15.59, 20.22], [5.34, 9.64, 21.06], [2.61, 12.22, 21.84], [1.44, 6.65, 2.03], [4.09, 6.67, 2.14], [4.1, 3.99, 2.63], [1.47, 4.0, 2.64], [1.42, 1.51, 3.68], [4.14, 1.51, 3.71], [1.42, 7.42, 4.58], [4.16, 7.44, 4.62], [1.45, 4.89, 5.32], [4.12, 4.89, 5.32], [4.13, 2.33, 6.21], [1.47, 2.32, 6.21], [4.14, 8.28, 7.1], [1.44, 8.28, 7.09], [4.14, 5.7, 7.91], [1.42, 5.7, 7.92], [1.48, 3.17, 8.68], [4.15, 3.18, 8.71], [1.46, 0.58, 9.61], [4.11, 0.61, 9.82], [4.06, 6.59, 10.38], [1.42, 6.54, 10.45], [1.5, 4.01, 11.32], [4.01, 3.7, 11.43], [1.2, 1.46, 12.1], [5.33, 5.53, 12.17], [3.95, 1.83, 14.33], [1.28, 1.83, 14.42], [1.29, 4.51, 14.91], [3.91, 4.47, 14.94], [3.97, 7.01, 16.03], [1.23, 7.02, 15.95], [3.97, 1.08, 16.87], [1.24, 1.06, 16.93], [3.95, 3.63, 17.61], [1.28, 3.64, 17.61], [1.27, 6.2, 18.46], [3.93, 6.18, 18.51], [1.27, 0.24, 19.4], [3.96, 0.24, 19.41], [1.27, 2.83, 20.2], [3.98, 2.81, 20.21], [3.94, 5.36, 20.98], [1.25, 5.35, 20.99], [3.97, 7.94, 21.88], [1.31, 7.9, 22.08], [1.44, 15.16, 2.03], [4.09, 15.18, 2.14], [4.1, 12.52, 2.62], [1.47, 12.52, 2.62], [1.42, 10.02, 3.68], [4.15, 10.02, 3.71], [1.41, 15.93, 4.58], [4.16, 15.96, 4.61], [1.44, 13.4, 5.31], [4.13, 13.4, 5.31], [4.13, 10.86, 6.17], [1.46, 10.86, 6.17], [4.13, 16.79, 7.09], [1.47, 16.79, 7.09], [4.13, 14.2, 7.9], [1.44, 14.21, 7.9], [1.46, 11.69, 8.68], [4.16, 11.68, 8.7], [1.39, 9.13, 9.5], [4.16, 9.17, 9.67], [4.03, 15.1, 10.45], [1.42, 15.02, 10.45], [1.53, 12.47, 11.31], [4.05, 12.34, 11.41], [1.39, 9.99, 12.03], [5.37, 14.2, 12.24], [3.96, 16.46, 13.4], [1.48, 16.36, 13.45], [3.95, 10.42, 14.34], [1.28, 10.34, 14.38], [1.3, 12.97, 14.93], [3.88, 12.98, 14.99], [3.94, 15.51, 16.01], [1.24, 15.51, 16.01], [3.99, 9.59, 16.9], [1.21, 9.58, 16.92], [3.95, 12.14, 17.61], [1.24, 12.12, 17.63], [1.27, 14.69, 18.52], [3.92, 14.7, 18.5], [1.25, 8.76, 19.39], [3.96, 8.76, 19.41], [1.26, 11.34, 20.21], [3.98, 11.34, 20.2], [3.95, 13.87, 20.97], [1.24, 13.86, 21.0], [3.97, 16.46, 21.88], [1.31, 16.42, 22.09], [3.61, 7.86, 13.3]], "top_of_the_easiest_route_A": [[2.83, 5.17, 0.98], [0.07, 2.16, 1.95], [5.24, 6.17, 22.59], [2.83, 0.36, 23.68], [1.24, 7.05, 24.38], [2.83, 13.69, 0.98], [0.07, 10.68, 1.95], [5.24, 14.68, 22.59], [2.83, 8.87, 23.68], [1.24, 15.56, 24.38], [1.49, 0.48, 1.1], [3.96, 0.62, 1.16], [1.39, 1.93, 22.72], [4.0, 2.03, 22.74], [3.91, 4.52, 23.6], [1.41, 4.79, 23.68], [4.14, 7.03, 24.36], [0.13, 2.95, 24.47], [1.49, 9.0, 1.1], [3.96, 9.14, 1.16], [1.39, 10.44, 22.72], [4.0, 10.54, 22.74], [3.91, 13.04, 23.6], [1.41, 13.3, 23.68], [4.14, 15.54, 24.36], [0.13, 11.46, 24.47], [2.77, 8.31, 3.0], [0.08, 5.71, 3.65], [2.78, 3.2, 4.51], [0.1, 0.59, 5.43], [2.76, 6.57, 6.21], [0.06, 3.99, 6.99], [2.75, 1.41, 7.92], [0.03, 7.43, 8.74], [2.64, 4.84, 9.42], [0.15, 2.29, 10.42], [2.62, 8.22, 11.47], [4.16, 1.39, 12.08], [2.65, 3.45, 13.34], [5.34, 6.27, 14.34], [2.56, 0.25, 15.24], [5.34, 2.76, 15.95], [2.62, 5.32, 16.81], [5.31, 7.93, 17.73], [2.64, 1.96, 18.53], [5.31, 4.51, 19.27], [2.58, 7.1, 20.21], [5.35, 1.13, 21.05], [2.62, 3.7, 21.83], [2.78, 16.82, 3.02], [0.09, 14.22, 3.64], [2.77, 11.71, 4.48], [0.09, 9.13, 5.43], [2.76, 15.05, 6.26], [0.09, 12.51, 6.98], [2.84, 9.93, 7.9], [0.08, 15.84, 8.78], [2.84, 13.29, 9.55], [0.2, 10.82, 10.25], [2.64, 16.61, 11.39], [5.16, 9.57, 12.65], [2.62, 11.9, 13.31], [5.33, 14.9, 14.24], [2.64, 8.72, 15.35], [5.32, 11.36, 15.96], [2.63, 13.86, 16.81], [5.28, 16.41, 17.71], [2.64, 10.49, 18.55], [5.32, 13.02, 19.3], [2.59, 15.61, 20.22], [5.35, 9.65, 21.06], [2.61, 12.22, 21.84], [1.43, 6.64, 2.03], [4.09, 6.66, 2.13], [4.09, 3.98, 2.63], [1.47, 3.99, 2.64], [1.41, 1.49, 3.69], [4.14, 1.5, 3.72], [1.4, 7.42, 4.56], [4.15, 7.43, 4.6], [1.43, 4.86, 5.32], [4.12, 4.87, 5.31], [4.09, 2.31, 6.24], [1.45, 2.31, 6.2], [4.14, 8.22, 7.12], [1.44, 8.27, 7.09], [4.11, 5.65, 7.84], [1.36, 5.72, 7.83], [1.4, 3.12, 8.71], [4.1, 3.16, 8.77], [1.41, 0.52, 9.61], [4.08, 0.64, 9.77], [1.32, 6.56, 10.43], [1.62, 4.05, 11.3], [1.84, 1.73, 11.91], [5.37, 5.06, 12.51], [3.91, 7.92, 13.51], [1.44, 7.95, 13.48], [3.98, 1.89, 14.27], [1.22, 1.9, 14.3], [1.32, 4.55, 14.92], [3.95, 4.48, 14.99], [4.0, 7.01, 16.01], [1.26, 7.02, 16.01], [3.97, 1.09, 16.83], [1.25, 1.12, 16.86], [3.97, 3.64, 17.6], [1.28, 3.65, 17.62], [1.27, 6.21, 18.5], [3.94, 6.22, 18.5], [1.28, 0.26, 19.39], [3.96, 0.26, 19.39], [1.28, 2.83, 20.19], [3.99, 2.83, 20.19], [3.94, 5.37, 20.97], [1.26, 5.36, 21.0], [3.97, 7.95, 21.88], [1.31, 7.91, 22.09], [1.44, 15.16, 2.03], [4.09, 15.18, 2.14], [4.09, 12.5, 2.62], [1.47, 12.51, 2.63], [1.4, 10.01, 3.68], [4.14, 10.0, 3.71], [1.41, 15.91, 4.58], [4.14, 15.94, 4.62], [1.43, 13.37, 5.31], [4.1, 13.37, 5.31], [4.11, 10.82, 6.19], [1.47, 10.82, 6.2], [4.1, 16.79, 7.09], [1.42, 16.74, 7.11], [4.13, 14.19, 7.9], [1.43, 14.16, 7.93], [1.46, 11.66, 8.67], [4.18, 11.62, 8.77], [1.48, 9.07, 9.6], [4.13, 9.12, 9.77], [4.05, 15.08, 10.42], [1.49, 14.92, 10.52], [1.54, 12.39, 11.28], [4.06, 12.24, 11.46], [1.11, 9.98, 12.1], [5.34, 14.1, 12.19], [3.86, 16.54, 13.38], [1.29, 16.42, 13.36], [3.96, 10.4, 14.35], [1.36, 10.37, 14.43], [1.34, 13.02, 15.0], [3.94, 13.06, 14.93], [3.95, 15.58, 15.95], [1.27, 15.56, 16.01], [4.01, 9.65, 16.88], [1.26, 9.59, 16.93], [3.97, 12.18, 17.62], [1.29, 12.16, 17.61], [1.28, 14.74, 18.5], [3.94, 14.72, 18.51], [1.27, 8.78, 19.38], [3.97, 8.78, 19.41], [1.27, 11.36, 20.2], [3.99, 11.35, 20.21], [3.94, 13.88, 20.98], [1.25, 13.88, 21.0], [3.98, 16.47, 21.88], [1.31, 16.43, 22.09], [4.08, 6.34, 10.71]]}, "run_times": ["search for forms and paths on the learned potential PET-MAD, 2 runs (167 atoms): 83 to 14,541 s each on 16 vCPUs (AMD EPYC, AMD EPYC 9755).", "r²SCAN relaxations of forms, paths and saddles in the DFT code, 35 runs (167 atoms): 10 to 177 s each on one H100.", "force constants on the learned potential PET-MAD, from which DFT's optimiser starts, 30 runs (167 atoms): 53 to 683 s each on 8 vCPUs (AMD EPYC, AMD EPYC 9755, Intel Xeon).", "search for forms and paths on the learned potential PET-MAD, 18 runs (95 to 167 atoms): 4 to 971 s each on 8 vCPUs (AMD EPYC, AMD EPYC 9755, Intel Xeon).", "r²SCAN single point, with a search for lower electronic states, in the DFT code, 20 runs (167 atoms): 33 to 49 s each on one H100.", "PBEsol stresses of the perfect crystal, for its lattice, in the DFT code (3 atoms): 6 s on 16 vCPUs (AMD EPYC).", "PBEsol single point, with a search for lower electronic states, in the DFT code, 9 runs (167 atoms): 19 to 29 s each on one H100.", "RPBE stresses of the perfect crystal, for its lattice, in the DFT code (3 atoms): 6 s on 16 vCPUs (AMD EPYC).", "RPBE single point, with a search for lower electronic states, in the DFT code, 9 runs (167 atoms): 20 to 31 s each on one H100.", "r²SCAN single point, with a search for lower electronic states, in the DFT code (168 atoms): 42 s on one H200.", "PBEsol single point, with a search for lower electronic states, in the DFT code (168 atoms): 24 s on one H200.", "RPBE single point, with a search for lower electronic states, in the DFT code (168 atoms): 18 s on one H200.", "r²SCAN relaxations of forms, paths and saddles in the DFT code, 3 runs (95 atoms): 166 to 440 s each on 8 vCPUs (AMD EPYC 9755, Intel Xeon).", "r²SCAN single point, with a search for lower electronic states, in the DFT code, 5 runs (95 to 96 atoms): 431 to 614 s each on 8 vCPUs (AMD EPYC, AMD EPYC 9755).", "PBEsol single point, with a search for lower electronic states, in the DFT code, 3 runs (95 to 96 atoms): 172 to 282 s each on 8 vCPUs (AMD EPYC, AMD EPYC 9755).", "RPBE single point, with a search for lower electronic states, in the DFT code, 3 runs (95 to 96 atoms): 176 to 235 s each on 8 vCPUs (AMD EPYC, AMD EPYC 9755)."]}